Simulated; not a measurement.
{"reaction": "RhH(CO)3 + HI → RhH2I(CO)3", "what": "Oxidative addition in the gas: the metal inserts into the I–H bond of HI.", "about": "One reaction of two uncharged molecules in the gas. The first is a precursor for atomic layer or chemical vapour deposition, a fragment of one or the product of its earlier exchanges, and the other a co-reactant, etchant, by-product or radical that it may meet. Such reactions run where doses overlap, and are only analogues of those on a surface. The reaction was listed by rule, so the same pair may react faster in another way, and its molecules may never have been made. Each is taken as a monomer, though some, such as BH3 and many of Al's, dimerise. Formulas show which atoms are joined, and no multiple bonds.", "method": {"program": "PySCF 2.15.1, in Gaussian basis sets with density fitting. Elements beyond Kr have scalar-relativistic core potentials, and lighter ones no relativity.", "search": "The learned potential OrbMol-v2 searched each molecule's shapes, conformers and spins. It sought the path from random guesses with the bonds half made, and by drawing the free molecules together, and followed each saddle down on both sides. Isomers of one complex are taken to interconvert freely.", "structures": "The lowest few forms of each molecule and the lowest path's saddles were relaxed in ωB97X-D3(BJ), in def2-TZVP with def2-SVP on C and H. So were that path's intermediates, and the reactants' complex and the deepest one where the potential binds them by over 34 kJ/mol, in one whole spin. That functional also gave the harmonic vibrations (by finite differences), the dipoles, the Mayer bond orders and the Hirshfeld charges, whose free atoms are spherical, spin-restricted Hartree–Fock ones.", "energies": "Single points on those structures in def2-TZVPD, with no counterpoise correction. ωB97M-V is the main method, and each molecule has the spin that is lowest in it. Open shells are unrestricted, and so is a singlet saddle, pair's complex or molecule with a partly filled d shell, where ωB97X-D3(BJ) finds that lower. Those states were tested for stability only in that functional, from which the others start. The d⁰ molecules of Cr, Ru and Os were tested too, unless a doubt says otherwise, but are taken as open shells only where all four functionals prefer that by 8 kJ/mol or more, since exact exchange favours it. Other singlet molecules are restricted and untested. r²SCAN has no exact exchange, and usually puts barriers too low. Spin–orbit coupling is left out, but for the levels of free O, OH and halogen atoms, which are from separate first-order PBE0 runs in our DFT code.", "CCSD(T)": "On restricted Hartree–Fock orbitals with a frozen core, in def2-TZVPP, plus MP2's change on going to def2-QZVPP. It isn't extrapolated to a complete basis. Transition metals' outer s and p shells, and the d shells of Ga to Br and In to I, are correlated in these valence bases with no counterpoise correction, which overbinds their saddles and complexes (by up to 26 kJ/mol, or 39%, in a few tests in MP2).", "thermal_terms": "Ideal gases at 1 bar, of rigid rotors with unscaled harmonic vibrations, each in one conformer. The entropy of modes under about 100 cm⁻¹ is damped by Grimme's formula. All the methods share these terms.", "rates": "Transition-state theory from the free reactants over each saddle, with Eckart's tunnelling. That is in series with their meeting, as hard spheres 5 Å across, and with the products' parting, by detailed balance with such a meeting (or for a single product, with its falling apart at kT/h). They're forward rates, in the limit of high pressure, with any complex in a steady state. An error of 10 kJ/mol changes one eightfold at 300 °C. The shared entropies' error can be tenfold too, and isn't in the spread."}, "known_errors": ["Against measurements on small molecules, ωB97M-V missed three of our five marks. Its reaction enthalpies are off by 7 kJ/mol on average (8%) in 27 cases with no transition metal, which passed, and by 20 (24%) in 14 with one, which missed. Its 16 rates of abstraction are off threefold on average, which passed. Its 12 other rates are off twentyfold, and their changes between like cases by 106%, which missed. The worst are its only two of transition metals: Ti(NMe2)4 with NH3 is ten million times too slow, for no known reason, and Fe(CO)4 with H2, which changes spin, 20,000 times too fast. Its 20 activation energies are off by 7 kJ/mol (42%), which missed. In that order CCSD(T), which lacks that Ti case, is off by 6%, 16%, elevenfold, eightfold and 21%. Four more cases have no calculated rate. Nearly all the rates are of silanes and germanes, and none is of Mo, W, Ru, Rh or Ir, nor of an exchange between centres, a silylation, an addition to an oxo or a transfer of O.", "In 47 random cases with a rate, most of them small, a separate search from other random starts gave one over ten times higher in 1 (2%), by 300,000 times, and over ten times lower in 2.", "DFT refines only the potential's lowest saddle for a stage, unless that fails. "], "molecules": {"RhH(CO)3": {"spin": "singlet", "charges_e": ["Rh +0.07"], "dipole_D": 0.82, "symmetry_number": 2}, "HI": {"spin": "singlet", "reacting_bonds": ["I–H 1.61 Å, order 0.99"], "charges_e": ["I -0.06"], "dipole_D": 0.51, "symmetry_number": 1}, "RhH2I(CO)3": {"spin": "singlet", "reacting_bonds": ["Rh–I 2.70 Å, order 0.86", "Rh–H 1.57 Å, order 0.85"], "charges_e": ["Rh +0.22"], "dipole_D": 4.13, "symmetry_number": 1}}, "the_parted_bond_in_the_product": "I–H 4.26 Å, order 0.07", "reaction_enthalpy_at_298_K_kJ_mol": {"ωB97M-V": -84.6, "PW6B95-D3(BJ)": -71.6, "PBE0-D3(BJ)": -81.0, "r²SCAN-D4": -86.4, "CCSD(T)": -85.2, "range": "14.8 kJ/mol, 18% of their mean size", "signs": "agree"}, "of_which_zero_point_kJ_mol": 14.3, "reaction_entropy_at_298_K_J_mol_K": -152.2, "ωB97M-V_reaction_free_energy_at_1_bar_kJ_mol": {"100 °C": -27.4, "200 °C": -11.4, "300 °C": 4.5, "400 °C": 20.5}, "paths": [{"whole_spin": "singlet", "tries": 192, "path": "The lowest found. A lower one may exist.", "stages": [{"saddle_between": "an intermediate with both the old and the new bonds and the product, by descents in DFT", "imaginary_mode_cm-1": "138i", "enthalpy_over_the_free_reactants_at_298_K_kJ_mol": {"ωB97M-V": -12.5, "PW6B95-D3(BJ)": -12.9, "PBE0-D3(BJ)": -22.7, "r²SCAN-D4": -30.6, "CCSD(T)": -21.9, "range": "18.1 kJ/mol, 90% of their mean size", "signs": "agree"}, "of_which_zero_point_kJ_mol": 3.7, "entropy_at_298_K_J_mol_K": -137.3, "parting": ["I–H 1.69 Å, order 0.75"], "forming": ["Rh–I 3.00 Å, order 0.36", "Rh–H 1.86 Å, order 0.22"], "charge_on_the_first_reactants_atoms_e": 0.02, "structure_Å": "Rh 0.00 0.00 0.00; C 0.20 -0.35 -1.86; O 0.35 -0.49 -2.98; C -1.98 -0.19 0.07; O -3.11 -0.30 0.10; C 0.21 1.43 1.31; O 0.40 2.30 2.01; H 1.56 0.24 -0.13; I 0.26 -2.32 1.88; H 0.83 -1.60 0.45"}]}], "rates": {"°C": [100, 200, 300, 400], "log10_rate_constant_cm3_per_molecule_and_s": {"ωB97M-V": [-11.9, -12.2, -12.4, -12.5], "PW6B95-D3(BJ)": [-11.9, -12.2, -12.3, -12.4], "PBE0-D3(BJ)": [-10.5, -11.1, -11.4, -11.7], "r²SCAN-D4": [-9.8, -10.3, -10.7, -11.1], "CCSD(T)": [-10.7, -11.2, -11.5, -11.7], "range": [2.1, 1.9, 1.7, 1.4]}, "ωB97M-V_log10_chance_per_collision": [-2.3, -2.7, -2.9, -3.0], "ωB97M-V_limited_at_300_°C_by": "a saddle", "ωB97M-V_tunnelling_factor_at_the_highest_saddle": [1.0, 1.0, 1.0, 1.0]}, "doubts": ["A single product has to lose its energy in collisions, so at a reactor's low pressure the rate can be far lower, or the product may fall apart in another way.", "Some of these results are doubtful; see the notes after them."], "notes_on_the_results": {"doubts": ["In DFT the singlet path stops at an intermediate, and the rest of the way wasn't followed, so a higher saddle may have been missed.", "Its highest saddle lies below the free reactants in electronic energy, where transition-state theory overstates the rate. No barrier was sought on the way into the complex before it.", "The product's values are for its lowest isomer, whose new ligands are 175° apart. The path may end in a higher isomer that has them side by side, and no way between the two was sought."]}, "run_times": ["search over shapes, conformers and spins, with the learned potential OrbMol-v2, 3 runs (2 to 10 atoms): 7 to 42 s each on 4 vCPUs (AMD EPYC, Intel Xeon).", "ωB97X-D3(BJ) relaxations and vibrations, and single points in four functionals, in PySCF (8 atoms): 1,799 s on 16 vCPUs (Intel Xeon).", "ωB97X-D3(BJ) relaxations and vibrations, and single points in four functionals, in PySCF (2 atoms): 11 s on 4 vCPUs (AMD EPYC).", "ωB97X-D3(BJ) relaxations and vibrations, and single points in four functionals, in PySCF (10 atoms): 1,182 s on 8 vCPUs (Intel Xeon).", "search for a reaction's path, with the learned potential OrbMol-v2, 2 runs (10 atoms): 181 to 299 s each on 16 vCPUs (AMD EPYC, Intel Xeon).", "ωB97X-D3(BJ) saddle search and vibrations, and single points in four functionals, in PySCF (10 atoms): 2,174 s on 8 vCPUs (AMD EPYC).", "CCSD(T) in a triple-zeta basis, and MP2 in that and a quadruple-zeta one, in PySCF, 3 runs (8 to 10 atoms): 935 to 2,938 s each on 16 vCPUs (AMD EPYC).", "CCSD(T) in a triple-zeta basis, and MP2 in that and a quadruple-zeta one, in PySCF (2 atoms): 5 s on 4 vCPUs (AMD EPYC)."]}